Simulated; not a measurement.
{"property": "nucleation of a metal on a surface: a small cluster, flat against heaped", "metal": "W", "atoms": 2, "substrate": "bare AlN(10-10)", "series": ["W clusters on bare AlN(10-10), by the number of atoms", "Clusters of 2 atoms on bare AlN(10-10), by the metal", "Clusters of 2 W atoms, by the substrate"], "slab": "The slab was cut from the bulk crystal, with 4 bilayers and a bare, relaxed back. The lowest 2 are held. Its cell has 96 atoms.", "method": "Plane-wave PAW DFT, with a dipole correction, a 2×2 k-mesh and 0.03 eV of Gaussian smearing, from which the energies are extrapolated to none. r²SCAN+rVV10 (cutoff 510 eV) chose the structures. PBEsol (510 eV) and rev-vdW-DF2 (510 eV) relaxed those again wherever they give a value, with no wider search. All are on r²SCAN+rVV10's lattice. HSE06+D3(BJ) (510 eV) gives single points on r²SCAN+rVV10's structures. In the DFT code each final energy had a search for lower electronic states with collinear spins, which doesn't try every magnetic order. There is no spin–orbit, zero-point or thermal term, and no vibrations were calculated. The free atom is in each method's lowest state, which needn't be the real atom's.", "search": "The learned potentials PET-MAD-S v1.6.0 and PET-OMat-S v1.0.0 (with D3) and a third one relaxed 350 random, grown and altered starts, and any that split or came within 4.3 Å of its periodic image was dropped. r²SCAN+rVV10 at 450 eV on a 1×1 k-mesh shifted off Γ began to relax 12 of their low structures, and went on with 2, of which 1 had the full settings. A potential also chose some of the relaxations' steps, but every structure here ends on DFT's own forces (at most 0.06 eV/Å, or 0.08 in the other relaxed methods).", "definitions": "A cluster is heaped if an atom sits on top of others, or stands over 1.2 Å above one and clearly further from the slab, so an upright one counts. Any other is called flat, and can be tilted, puckered or even three-dimensional. Either may be a saddle. One under which a bond of the slab has parted counts apart, as reacted. Reactions, alloying and defects weren't searched for. But for their difference, the energies are of the lower of flat and heaped, and a positive binding is a gain.", "known_errors": "This method missed our own marks against measurements. In r²SCAN+rVV10, dimers' binding on metals had a median error of 47% (0.09 eV; always guessing the measured median gives 34%), too strong in 6 of 14, with the right sign in 10 of 11 changes over 0.1 eV. Lone atoms' binding, nearly all on metals, had a median error of 26% (0.53 eV; always guessing the measured median gives 15%), too strong in 21 of 26, with the right sign in 48 of 62 changes over 0.1 eV. Whether the flat cluster of six is the lower gave the observed wetting in 50 of 59 pairs, and wrongly said 'wets' in 9 and 'does not wet' in 0, while guessing that metals alone are wetted gets 50. No nitride, silica or passivated face was among these. A search of twice the effort from another seed, on 25 random pairs of this sort, ended over 0.1 eV lower for 8 of 129 structures and as much higher for 1 (by at most 1.2 eV, or 11% of that one's binding against free atoms). It found 6 forms that the first hadn't, and missed 3. With a denser mesh (and a metal one layer thicker) or a wider sheet, the binding per atom of 12 clusters of four against free atoms moved by at most 0.09 eV (2%). Heaped less flat moved by at most 0.11 eV (10% of its mean size), but for one case whose new search missed the lowest heap, by 2.0 eV.", "energies_eV": {"binding per atom, against lone adatoms": {"r²SCAN+rVV10": 1.46, "PBEsol": 1.62, "rev-vdW-DF2": 1.64, "HSE06+D3(BJ)": 1.39}, "binding of the last atom, against a lone adatom": {"r²SCAN+rVV10": 2.92, "PBEsol": 3.24, "rev-vdW-DF2": 3.28, "HSE06+D3(BJ)": 2.78}, "energy per atom over the bulk metal": {"r²SCAN+rVV10": 3.61, "PBEsol": 3.56, "rev-vdW-DF2": 3.34}, "binding per atom, against free atoms": {"r²SCAN+rVV10": 4.74, "PBEsol": 5.58, "rev-vdW-DF2": 5.39, "HSE06+D3(BJ)": 4.78}}, "agreement_on_the_sign": {"binding per atom, against lone adatoms": "all 4 methods agree"}, "forms_not_found": {"heaped": "Of the heaped structures that r²SCAN+rVV10 followed, 2 became flat."}, "structures_in_r²SCAN+rVV10": {"surface_cell_ang": [[10.56, 0.0], [-4.69, 8.77]], "flat": {"shape": "a line", "raised_atoms": 0, "distances_between_neighbours_ang": [2.25], "each_atom's_nearest_in_the_slab_ang": ["N 2.01", "N 2.01"], "heights_over_the_clean_slab's_highest_atom_but_H_ang": [1.73, 1.73], "largest_move_of_a_slab_atom_but_H_ang": 0.32, "bader_charge_e": -0.14, "atoms'_Hirshfeld_moments_muB": [-0.9, 0.9], "moment_of_the_cell_muB": 0.0, "highest_filled_and_lowest_empty_level_on_the_mesh_from_the_vacuum_eV": [-4.33, -3.01], "binding_within_the_cluster_lifted_off_and_frozen_eV": 3.6, "binding_of_that_frozen_cluster_to_the_slab_eV": 5.89, "distance_to_its_periodic_image_ang": 8.6, "atoms_from_its_middle_ang": ["W -0.99 -0.53 0.00", "W 0.99 0.53 0.00"], "nearest_slab_atoms_ang": ["N -0.85 -1.65 -1.66", "N 1.85 -0.21 -1.66", "Al 0.31 2.60 -1.63", "Al -2.33 1.19 -1.63", "Al 0.16 -0.31 -2.59", "Al -2.59 -1.82 -2.51", "Al 2.96 1.14 -2.51", "N -0.71 1.34 -2.66"]}}, "states_in_HSE06+D3(BJ)": {"flat": {"moment_of_the_cell_muB": 0.0, "highest_filled_and_lowest_empty_level_on_the_mesh_from_the_vacuum_eV": [-4.55, -2.64]}, "clean slab": {"band_edges_from_the_vacuum_on_a_2x2_mesh_through_Gamma_eV": [-6.3, -2.43]}}, "lone_adatom": {"binding_against_the_free_atom_eV": {"r²SCAN+rVV10": 3.28, "PBEsol": 3.96, "rev-vdW-DF2": 3.75, "HSE06+D3(BJ)": 3.39}, "in_r²SCAN+rVV10": {"each_atom's_nearest_in_the_slab_ang": ["N 2.07, N 2.07"], "heights_over_the_clean_slab's_highest_atom_but_H_ang": [1.47], "largest_move_of_a_slab_atom_but_H_ang": 0.33, "bader_charge_e": 0.04, "atoms'_Hirshfeld_moments_muB": [2.0], "moment_of_the_cell_muB": 2.0, "highest_filled_and_lowest_empty_level_on_the_mesh_from_the_vacuum_eV": [-4.02, -3.0]}}, "free_atom's_unpaired_electrons": {"r²SCAN+rVV10": 6.0, "PBEsol": 6.0, "rev-vdW-DF2": 6.0, "HSE06+D3(BJ)": 6.0}, "bulk_metal_cohesive_energy_eV": {"r²SCAN+rVV10": 8.35, "PBEsol": 9.14, "rev-vdW-DF2": 8.73}, "clean_slab_in_r²SCAN+rVV10": {"band_edges_from_the_vacuum_on_a_2x2_mesh_through_Gamma_eV": [-5.83, -2.68]}, "run_times": ["relaxations with a learned potential, and not DFT, 5 runs (97 to 98 atoms): 1 to 11 s each on one shared H100.", "search for a cluster's structures on the learned potential PET-MAD-S v1.6.0, 2 runs (97 to 98 atoms): 318 to 331 s each on 8 vCPUs (AMD EPYC, Intel Xeon).", "search for a cluster's structures on the learned potential PET-OMat-S v1.0.0, 2 runs (97 to 98 atoms): 130 to 723 s each on 8 vCPUs (AMD EPYC, Intel Xeon).", "r²SCAN+rVV10 points of a first look at a cluster, in the DFT code, 11 runs (97 to 98 atoms): 75 to 300 s each on 8 vCPUs (AMD EPYC).", "r²SCAN+rVV10 points of a first look at a cluster (first steps chosen on PET-MAD-S v1.6.0, corrected to them), in the DFT code, 3 runs (97 to 98 atoms): 156 to 325 s each on 8 vCPUs (AMD EPYC).", "r²SCAN+rVV10 points of a first look at a cluster (first steps chosen on PET-OMat-S v1.0.0, corrected to them), in the DFT code, 7 runs (97 to 98 atoms): 101 to 200 s each on 8 vCPUs (AMD EPYC).", "r²SCAN+rVV10 points that relax a cluster, in the DFT code (98 atoms): 36 s on 8 vCPUs (AMD EPYC).", "r²SCAN+rVV10 points that relax a cluster (first steps chosen on PET-OMat-S v1.0.0, corrected to them), in the DFT code, 2 runs (97 to 98 atoms): 60 to 126 s each on 8 vCPUs (AMD EPYC).", "r²SCAN+rVV10 points that relax a cluster, with the search for lower states, in the DFT code (98 atoms): 228 s on 16 vCPUs (AMD EPYC).", "PBEsol points that relax a cluster, with the search for lower states, in the DFT code (98 atoms): 306 s on 16 vCPUs (AMD EPYC).", "rev-vdW-DF2 points that relax a cluster, with the search for lower states, in the DFT code (98 atoms): 271 s on 16 vCPUs (Intel Xeon).", "HSE06+D3(BJ) single point of a cluster on its slab, with the search for lower states, in the DFT code (98 atoms): 36 s on one H200.", "r²SCAN+rVV10 single points of a cluster lifted off its slab, with the search for lower states, in the DFT code (2 atoms): 197 s on 8 vCPUs (AMD EPYC).", "r²SCAN+rVV10 relaxation of a clean slab (96 atoms): 105 s on 16 vCPUs (AMD EPYC).", "test of whether clusters break a slab's bonds, on the learned potential PET-MAD-S v1.6.0 (100 atoms): 191 s on 4 vCPUs (AMD EPYC).", "test of whether clusters break a slab's bonds, on the learned potential PET-OMat-S v1.0.0 (100 atoms): 137 s on 4 vCPUs (AMD EPYC).", "drawing of a cluster's random starts, 14 runs (97 to 102 atoms): 1 to 2 s each on 4 vCPUs (AMD EPYC).", "r²SCAN+rVV10 points that relax a cluster (first steps chosen on PET-MAD-S v1.6.0, corrected to them), in the DFT code (97 atoms): 134 s on 8 vCPUs (AMD EPYC).", "r²SCAN+rVV10 points that relax a cluster, with the search for lower states (first steps chosen on PET-OMat-S v1.0.0, corrected to them), in the DFT code (97 atoms): 224 s on 16 vCPUs (AMD EPYC).", "PBEsol relaxation of a clean slab, 2 runs (96 atoms): 12 to 35 s each on 16 vCPUs (AMD EPYC).", "PBEsol points that relax a cluster, with the search for lower states (first steps chosen on PET-OMat-S v1.0.0, corrected to them), in the DFT code (97 atoms): 186 s on 16 vCPUs (AMD EPYC).", "rev-vdW-DF2 relaxation of a clean slab, 2 runs (96 atoms): 19 to 56 s each on 16 vCPUs (AMD EPYC).", "rev-vdW-DF2 points that relax a cluster, with the search for lower states (first steps chosen on PET-OMat-S v1.0.0, corrected to them), in the DFT code (97 atoms): 151 s on 16 vCPUs (AMD EPYC).", "HSE06+D3(BJ) single point of a cluster on its slab, with the search for lower states, in the DFT code (97 atoms): 41 s on one H100.", "r²SCAN+rVV10 single point of a clean slab, with the search for lower states, in the DFT code (96 atoms): 53 s on 16 vCPUs (AMD EPYC).", "r²SCAN+rVV10 states of a free atom in the DFT code (1 atoms): 32 s on 8 vCPUs (AMD EPYC).", "r²SCAN+rVV10 relaxation of a bulk metal in the DFT code (1 atoms): 8 s on 8 vCPUs (AMD EPYC).", "r²SCAN+rVV10 single point of a clean slab, for its band edges, in the DFT code (96 atoms): 10 s on one H200.", "PBEsol single point of a clean slab, with the search for lower states, in the DFT code (96 atoms): 61 s on 16 vCPUs (AMD EPYC).", "PBEsol states of a free atom in the DFT code (1 atoms): 14 s on 8 vCPUs (AMD EPYC).", "PBEsol relaxation of a bulk metal in the DFT code (1 atoms): 8 s on 8 vCPUs (AMD EPYC).", "rev-vdW-DF2 single point of a clean slab, with the search for lower states, in the DFT code (96 atoms): 62 s on 16 vCPUs (AMD EPYC).", "rev-vdW-DF2 states of a free atom in the DFT code (1 atoms): 27 s on 8 vCPUs (AMD EPYC).", "rev-vdW-DF2 relaxation of a bulk metal in the DFT code (1 atoms): 9 s on 8 vCPUs (AMD EPYC).", "HSE06+D3(BJ) single point of a clean slab, with the search for lower states, in the DFT code (96 atoms): 27 s on one H200.", "HSE06+D3(BJ) states of a free atom in the DFT code (1 atoms): 36 s on 8 vCPUs (AMD EPYC).", "HSE06+D3(BJ) single point of a clean slab, for its band edges, in the DFT code (96 atoms): 9 s on one H100."]}